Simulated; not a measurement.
{"material": "P-1 Nb₂Se₉(001) on Fm-3m MgO(100)", "family": "junctions of semiconductors and insulators", "design": {"substrate": "MgO", "film": "Nb2Se9", "fit": 1}, "method": "Our DFT code. r²SCAN+rVV10 with PAW at 480 eV and a dipole correction, on two stoichiometric slabs that meet at one interface, in vacuum. A metal's slab is about 12 Å thick, and another's about 18 to 22 Å, or less in the densest crystals. The learned potential PET-MAD, with D3, thins the strained film, relaxes each slab's far face, and searches the placings of a few stored endings. It moves a magnetic metal, and some other magnets, only as a whole, and those thin as a usual metal does. For up to three pairs of endings, DFT then relaxes up to 6 Å on each side of the interface, with the rest of the film rigid, and the same atoms of each slab alone. The values are those of the pair with the highest work of separation less the cost of its two cuts, which is the potential's less what the bare slabs gain in DFT. Band edges are the unstrained bulk crystals' in HSE06, plus spin–orbit shifts from r²SCAN in VASP where an element is as heavy as Cu (in a magnet, only with Se, Br, Te or I). They are lined up by the atoms' potentials in each slab's middle, and followed to the interface along any field there. Where a metal's carriers enter r²SCAN's own bands, they are read just behind the relaxed atoms. The crystals were relaxed once beforehand in VASP's r²SCAN+rVV10, and PET-MAD ranked their faces.", "check_against_measurements": {"summary": "The valence offsets were compared with published measurements on 103 pairs, whatever face was measured, and the conduction offsets on 40, many of them derived from measured gaps. They were 0.91 and 0.93 eV off (root mean square). Half of the valence offsets were within 0.38 eV, but 19 missed by over 1 eV, and the worst by 3.9 eV. Sorted afterwards, those with a face that is said to be made neutral by a partly filled plane, or with a warning of a field, did no better than predicting no change, and those with a gap of over 6 eV were about 1.2 eV off. The work and the dipole are unchecked. About a fifth of the library was added after this comparison: most of its magnets, ordered alloys and semimetals, every crystal of over 24 atoms, and those with Pr, Nd or a noble gas.", "properties": {"valence offset": {"bar": "missed, with a mean error in a change of 0.92 eV, against a bar of 0.35 and 1.76 for predicting no change", "least_change_taken_as_resolved": "0.95 eV"}, "conduction offset": {"bar": "missed, with a mean error in a change of 0.70 eV, against a bar of 0.35 and 1.42 for predicting no change", "least_change_taken_as_resolved": "0.95 eV"}}}, "known_limit": "Our DFT code often warns that a k-mesh, which is shifted off Γ, lacks the crystal's symmetry. For 107 bulk crystals with that warning, the HSE06 gaps were within 0.1 eV of VASP's. Its effect on the slabs is untested.", "no_result": "In the learned potential PET-MAD the two crystals' atoms mix at once, so the search found no abrupt interface.", "run_times": ["HSE06 band edges of a bulk crystal in our DFT code (2 atoms): 4 s on 16 vCPUs (AMD EPYC).", "r²SCAN+rVV10 potentials and edges of a bulk crystal in our DFT code, 2 runs (2 to 22 atoms): 6 to 24 s each on 16 vCPUs (AMD EPYC, Intel Xeon).", "HSE06 band edges of a bulk crystal in our DFT code (22 atoms): 25 s on 60 vCPUs (AMD EPYC)."]}